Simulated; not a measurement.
{"material": "Pm-3m ZrRh₃(110) on I4/mmm Bi₂O₂Se(103)", "family": "metals on semiconductors and insulators", "design": {"substrate": "Bi2O2Se", "film": "ZrRh3", "fit": 1}, "method": "One abrupt interface between two stoichiometric slabs in vacuum, at 0 K, with the film strained to the substrate. Indices are on the axes of each space group's standard setting. Each crystal was relaxed beforehand in r²SCAN+rVV10 in VASP. The learned potential PET-MAD ranked its faces and endings, and with D3 chose the arrangement, and but for magnetic metals and some other magnets set the film's thinning and inner displacements and each slab's far face, which DFT holds as they are. r²SCAN+rVV10 in our DFT code (PAW, 480 eV, dipole correction) relaxed up to 6 Å on each side of the interface, and the same atoms of each slab alone, for up to three pairs of endings. The values are those of the pair with the highest work of separation less the cost of its two cuts, which is the potential's less what the bare slabs gain in DFT. Band edges are those of the unstrained bulk crystals in HSE06, plus any spin–orbit shift, lined up by the atoms' potentials in each slab's middle, and followed to the interface along any field there. The spin–orbit shifts of Bi₂O₂Se are HSE06's own, on that build. They're how far the whole zone's edges move, against the mean potential, when the coupling is turned on.", "check_against_measurements": {"summary": "The barriers were compared with published measurements on 249 pairs, whatever face was measured and with a pair's two barriers related by its measured gap, and were 0.45 eV off for electrons and 0.53 for holes (root mean square), with the largest misses on wide gaps. Their differences between two substrates under one metal beat predicting none, though for electrons only narrowly without the gaps of over 5 eV, but those between two metals on one substrate didn't: they were 0.44 eV off against 0.38, though 70% of those measured at 0.2 eV or more had the right sign. The works were compared with those of 62 pairs, mostly from liquid drops on ceramics or glass and then raised by 28% (the median by which the solid metals' calculated surface energies exceed their liquids' measured surface tensions), and were 0.76 J/m² too high on average, most of all on nitrides, SiC and diamond, and their differences were worse than predicting none (1.04 against 0.54 J/m²). The dipole is unchecked. Where two metals' barriers were calculated to differ by 0.65 eV or more, the measured difference was typically a third of that, so a ranking of metals is the calculation's, and may not hold in real contacts. The 25 electron barriers that were calculated at 0.6 eV or less, with 1.5 eV or more for holes, were 0.5 eV too low on average. About a fifth of the library was added after this comparison: most of its magnets, ordered alloys and semimetals, every crystal of over 24 atoms, and those with Pr, Nd or a noble gas. Eleven electron barriers with those metals, seven of them Cr's, were then 0.77 eV off, or 0.43 without Cr on BN, which was 2.2 eV too low. Three more were stopped unfinished.", "properties": {"electron barrier": {"bar": "missed, with an error in a change of substrate of 0.63 eV, against a bar of 0.40 and 1.31 for predicting no change", "least_change_taken_as_resolved": "0.65 eV"}, "hole barrier": {"bar": "missed, with an error in a change of substrate of 0.80 eV, against a bar of 0.40 and 1.71 for predicting no change", "least_change_taken_as_resolved": "0.8 eV"}}, "failed": {"a barrier's change between two metals on one substrate": "an error of 0.44 eV, against a bar of 0.40 and 0.38 for predicting no change", "work of separation": "an error in a change of 1.04 J/m², against a bar of 0.45 and 0.54 for predicting no change"}}, "known_limit": "Against measurements of liquid metals on crystals with a gap, this method's works of separation did worse than predicting no change. They are those of ideal, clean faces, and can be many times the measured ones, above all on diamond, SiC and nitrides. Our DFT code often warns that a k-mesh, which is shifted off Γ, lacks the crystal's symmetry. For 107 bulk crystals with that warning, the HSE06 gaps were within 0.1 eV of VASP's. Its effect on the slabs is untested.", "warnings": ["Nothing tests how far the two crystals would react in time, or whether this interface could be grown. Other faces, endings or oxygen contents can give very different values."], "caution": "Some of these results are doubtful; see the notes after them.", "substrate": {"formula": "Bi2O2Se", "space_group": "I4/mmm", "lattice_lengths_A": [3.884, 3.884, 12.224], "face": "(103)", "cells_in_the_ending": 1, "outer_planes_before_relaxing": "O, BiSe at 0.6 Å, Bi at 0.9 Å, O at 1.4 Å", "on_the_relaxed_bare_face": "each element's outermost atom lies at a depth of 0.0 Å for O, 0.6 Å for Bi and 0.8 Å for Se", "hse06_gap_eV": 0.86, "r2scan_rvv10_gap_without_spin_orbit_coupling_eV": 0.85, "spin_orbit_coupling_included": true, "bare_ionisation_energy_eV": 5.48, "bare_electron_affinity_eV": 4.62}, "film": {"formula": "ZrRh3", "space_group": "Pm-3m", "lattice_lengths_A": [3.922, 3.922, 3.922], "face": "(110)", "cells_in_the_ending": 1, "outer_planes_before_relaxing": "ZrRh, Rh₂ at 1.4 Å, ZrRh at 2.8 Å", "on_the_relaxed_bare_face": "each element's outermost atom lies at a depth of 0.0 Å for Rh and 0.1 Å for Zr", "note": "The lattice lengths are the unstrained crystal's, and the bare levels the strained film's.", "bare_work_function_eV": 3.92}, "fit": "3 cells of ZrRh₃(110) on 2 of Bi₂O₂Se(103), with [001] along [010], in 65.6 Å² and 140 atoms; the film is strained by +1.5% and −0.9% in the plane and +0.2% along its normal", "values": {"electron_barrier_eV": null, "hole_barrier_eV": null, "work_of_separation_J_per_m2": 2.21, "shortest_distance_across_A": 2.05, "interface_dipole_eV": null}, "standard_errors": {"work_of_separation_J_per_m2": 0.02, "electron_barrier_eV": null, "hole_barrier_eV": null, "interface_dipole_eV": null, "shortest_distance_across_A": 0.02}, "definitions": {"electron_barrier_eV": "The substrate's conduction edge less the Fermi level.", "hole_barrier_eV": "The Fermi level less the substrate's valence edge.", "work_of_separation_J_per_m2": "The energy to part the interface into two relaxed slabs, with the film still strained.", "shortest_distance_across_A": "The shortest distance between an atom of the substrate and one of the film.", "interface_dipole_eV": "How far joining raises the film's levels against the substrate's, from where a common vacuum level puts them.", "standard_errors": "Rough allowances for tied endings, a field in a slab, charge in r²SCAN's bands or a semimetal's gap on the k-mesh. They aren't statistical, and leave out the method's own error."}, "search": ["the learned potential PET-MAD, with D3's dispersion, relaxed 32 placings of 2 pairs of endings, and has a work of separation of 2.48 J/m² for this one", "Bi₂O₂Se ends, before relaxing and in one cell of its face, in O, BiSe at 0.6 Å, Bi at 0.9 Å, O at 1.4 Å", "ZrRh₃ ends, before relaxing and in one cell of its face, in ZrRh, Rh₂ at 1.4 Å, ZrRh at 2.8 Å"], "other_endings": null, "bonding": "shortest distance across 2.05 Å (Zr–O, the film's atom first); contacts within 1.17 times their covalent radii and 0.7 Å of both atoms' shortest: Zr–O 6.1 per nm² at 2.05–2.20 Å, Rh–O 3.0 per nm² at 2.22–2.31 Å, Rh–Se 1.5 per nm² at 2.61 Å, Rh–Bi 9.1 per nm² at 2.65–3.15 Å, Zr–Se 3.0 per nm² at 3.03–3.04 Å, Zr–Bi 1.5 per nm² at 3.35 Å", "structure": {"cell_A": [[3.884, 0.0, 0.0], [0.0, 16.889, 0.0], [0.0, 0.0, 50.4]], "symbols": "O Bi Se Bi O O Bi Se Bi O O Bi Se Bi O O Bi Se Bi O O Bi Se Bi O O Bi Se Bi O O Bi Se Bi O O Bi Se Bi O O Bi Se Bi O O Bi Se Bi O O Bi Se Bi O O Bi Se Bi O O Bi Se Bi O O Bi Se Bi O O Bi Se Bi O O Bi Se Bi O Rh Rh Zr Rh Rh Rh Zr Rh Rh Rh Zr Rh Rh Rh Zr Rh Rh Rh Zr Rh Rh Rh Zr Rh Rh Rh Zr Rh Rh Rh Zr Rh Rh Rh Zr Rh Rh Rh Zr Rh Rh Rh Zr Rh Rh Rh Zr Rh Rh Rh Zr Rh Rh Rh Zr Rh Rh Rh Zr Rh", "substrate_atoms": 80, "positions_from_the_learned_potential_A": [[1.91, 6.69, 7.64], [1.92, 4.45, 8.17], [3.87, 1.99, 8.43], [3.8, 7.52, 8.47], [3.86, 5.38, 8.98], [1.93, 4.14, 10.36], [1.94, 1.85, 10.77], [1.97, 7.63, 11.0], [3.87, 4.98, 11.32], [3.88, 2.8, 11.79], [1.94, 1.41, 13.15], [3.88, 7.6, 13.69], [1.94, 4.96, 13.85], [3.88, 2.32, 14.02], [3.88, 0.07, 14.56], [3.88, 7.17, 15.96], [3.88, 4.92, 16.5], [1.94, 2.28, 16.66], [1.94, 8.08, 16.83], [1.94, 5.83, 17.37], [3.88, 4.49, 18.77], [3.88, 2.24, 19.31], [3.88, 8.04, 19.48], [1.94, 5.4, 19.64], [1.94, 3.15, 20.18], [3.88, 1.81, 21.58], [1.94, 8.0, 22.12], [3.88, 5.36, 22.29], [1.94, 2.72, 22.45], [1.94, 0.47, 22.99], [1.94, 7.66, 24.39], [1.94, 5.47, 24.78], [3.88, 2.68, 25.15], [1.94, 16.64, 25.15], [0.0, 6.27, 25.7], [1.94, 4.79, 27.06], [1.99, 2.61, 27.33], [0.02, 0.45, 28.24], [0.0, 5.64, 27.92], [3.85, 3.39, 28.73], [3.86, 15.13, 7.64], [3.86, 12.89, 8.17], [1.93, 10.44, 8.43], [1.86, 15.97, 8.47], [1.92, 13.82, 8.98], [3.88, 12.58, 10.36], [3.88, 10.29, 10.77], [0.03, 16.08, 11.0], [1.93, 13.43, 11.32], [1.93, 11.24, 11.79], [3.88, 9.85, 13.15], [1.94, 16.04, 13.69], [3.88, 13.4, 13.85], [1.94, 10.76, 14.02], [1.94, 8.51, 14.56], [1.94, 15.61, 15.96], [1.94, 13.36, 16.5], [3.88, 10.72, 16.66], [3.88, 16.53, 16.83], [3.88, 14.27, 17.37], [1.94, 12.93, 18.77], [1.94, 10.68, 19.31], [1.94, 16.49, 19.48], [3.88, 13.85, 19.64], [3.88, 11.59, 20.18], [1.94, 10.25, 21.58], [3.88, 16.44, 22.12], [1.94, 13.81, 22.29], [3.88, 11.17, 22.45], [3.88, 8.91, 22.99], [0.0, 15.94, 24.38], [0.01, 13.44, 25.89], [1.94, 10.95, 25.15], [0.0, 8.69, 25.24], [1.95, 14.6, 25.93], [0.01, 13.5, 28.01], [1.95, 10.64, 28.78], [1.95, 7.87, 28.28], [1.96, 15.23, 28.72], [1.95, 12.91, 29.72], [1.95, 9.21, 42.76], [1.95, 11.95, 42.76], [0.01, 13.4, 41.54], [0.01, 10.59, 41.49], [1.95, 12.01, 40.12], [1.95, 9.16, 40.12], [0.01, 10.59, 38.74], [0.01, 13.4, 38.74], [1.95, 9.18, 37.37], [1.95, 11.99, 37.37], [0.01, 13.4, 35.98], [0.01, 10.58, 35.98], [1.95, 11.99, 34.58], [1.95, 9.16, 34.61], [0.01, 10.6, 33.29], [0.01, 13.43, 33.18], [1.95, 9.14, 31.87], [1.95, 12.0, 31.88], [0.01, 13.22, 30.25], [0.01, 10.5, 30.61], [1.95, 3.58, 42.76], [1.95, 6.32, 42.76], [0.01, 7.77, 41.54], [0.01, 4.96, 41.49], [1.95, 6.38, 40.12], [1.95, 3.54, 40.12], [0.01, 4.96, 38.74], [0.01, 7.77, 38.74], [1.95, 3.55, 37.37], [1.95, 6.36, 37.37], [0.01, 7.77, 35.98], [0.01, 4.96, 35.98], [1.95, 6.36, 34.6], [1.95, 3.54, 34.59], [0.01, 4.96, 33.25], [0.01, 7.75, 33.2], [1.95, 3.54, 31.8], [1.95, 6.37, 31.85], [0.01, 7.8, 30.47], [0.01, 5.01, 30.58], [1.95, 14.84, 42.76], [1.95, 0.7, 42.76], [0.01, 2.14, 41.54], [0.01, 16.22, 41.49], [1.95, 0.75, 40.12], [1.95, 14.79, 40.12], [0.01, 16.22, 38.74], [0.01, 2.14, 38.74], [1.95, 14.81, 37.37], [1.95, 0.73, 37.37], [0.01, 2.14, 35.98], [0.01, 16.21, 35.98], [1.95, 0.74, 34.58], [1.95, 14.81, 34.6], [0.01, 16.23, 33.21], [0.01, 2.15, 33.19], [1.95, 14.84, 31.88], [1.95, 0.75, 31.78], [0.01, 2.17, 30.45], [0.01, 16.12, 30.46]], "relaxed_positions_A": [[1.91, 6.69, 7.64], [1.92, 4.45, 8.17], [3.87, 1.99, 8.43], [3.8, 7.52, 8.47], [3.86, 5.38, 8.98], [1.93, 4.14, 10.36], [1.94, 1.85, 10.77], [1.97, 7.63, 11.0], [3.87, 4.98, 11.32], [3.88, 2.8, 11.79], [1.94, 1.41, 13.15], [3.88, 7.6, 13.69], [1.94, 4.96, 13.85], [3.88, 2.32, 14.02], [3.88, 0.07, 14.56], [3.88, 7.17, 15.96], [3.88, 4.92, 16.5], [1.94, 2.28, 16.66], [1.94, 8.08, 16.83], [1.94, 5.83, 17.37], [3.88, 4.49, 18.77], [3.88, 2.24, 19.31], [3.88, 8.04, 19.48], [1.94, 5.4, 19.64], [1.94, 3.15, 20.18], [3.88, 1.81, 21.58], [1.94, 8.0, 22.12], [3.88, 5.36, 22.29], [1.94, 2.72, 22.45], [1.94, 0.47, 22.99], [1.94, 7.65, 24.38], [1.94, 5.46, 24.78], [3.88, 2.68, 25.17], [1.94, 16.64, 25.16], [0.0, 6.27, 25.66], [1.94, 4.8, 27.07], [1.97, 2.64, 27.36], [0.01, 0.46, 28.15], [0.0, 5.69, 27.9], [3.87, 3.41, 28.81], [3.86, 15.13, 7.64], [3.86, 12.89, 8.17], [1.93, 10.44, 8.43], [1.86, 15.97, 8.47], [1.92, 13.82, 8.98], [3.88, 12.58, 10.36], [3.88, 10.29, 10.77], [0.03, 16.08, 11.0], [1.93, 13.43, 11.32], [1.93, 11.24, 11.79], [3.88, 9.85, 13.15], [1.94, 16.04, 13.69], [3.88, 13.4, 13.85], [1.94, 10.76, 14.02], [1.94, 8.51, 14.56], [1.94, 15.61, 15.96], [1.94, 13.36, 16.5], [3.88, 10.72, 16.66], [3.88, 16.53, 16.83], [3.88, 14.27, 17.37], [1.94, 12.93, 18.77], [1.94, 10.68, 19.31], [1.94, 16.49, 19.48], [3.88, 13.85, 19.64], [3.88, 11.59, 20.18], [1.94, 10.25, 21.58], [3.88, 16.44, 22.12], [1.94, 13.81, 22.29], [3.88, 11.17, 22.45], [3.88, 8.91, 22.99], [0.0, 15.93, 24.38], [0.01, 13.44, 25.91], [1.94, 10.96, 25.16], [0.0, 8.66, 25.23], [1.95, 14.59, 25.97], [0.01, 13.52, 28.04], [1.95, 10.61, 28.82], [1.95, 7.88, 28.18], [1.95, 15.3, 28.76], [1.95, 12.81, 29.77], [1.95, 9.21, 42.76], [1.95, 11.95, 42.77], [0.01, 13.4, 41.55], [0.01, 10.59, 41.5], [1.95, 12.01, 40.12], [1.95, 9.16, 40.13], [0.01, 10.59, 38.75], [0.01, 13.4, 38.74], [1.95, 9.18, 37.37], [1.95, 11.99, 37.37], [0.01, 13.4, 35.98], [0.01, 10.58, 35.98], [1.95, 11.99, 34.58], [1.95, 9.15, 34.6], [0.01, 10.59, 33.29], [0.01, 13.43, 33.2], [1.95, 9.13, 31.83], [1.95, 12.05, 31.85], [0.01, 13.29, 30.23], [0.01, 10.51, 30.62], [1.95, 3.58, 42.76], [1.95, 6.32, 42.77], [0.01, 7.77, 41.55], [0.01, 4.96, 41.5], [1.95, 6.38, 40.12], [1.95, 3.53, 40.13], [0.01, 4.96, 38.75], [0.01, 7.77, 38.74], [1.95, 3.55, 37.37], [1.95, 6.36, 37.37], [0.01, 7.77, 35.98], [0.01, 4.95, 35.98], [1.95, 6.36, 34.61], [1.95, 3.55, 34.6], [0.01, 4.96, 33.29], [0.01, 7.76, 33.21], [1.95, 3.56, 31.78], [1.95, 6.33, 31.84], [0.01, 7.79, 30.51], [0.01, 4.96, 30.53], [1.95, 14.84, 42.76], [1.95, 0.69, 42.77], [0.01, 2.14, 41.55], [0.01, 16.22, 41.5], [1.95, 0.75, 40.12], [1.95, 14.79, 40.13], [0.01, 16.22, 38.75], [0.01, 2.14, 38.74], [1.95, 14.81, 37.37], [1.95, 0.73, 37.37], [0.01, 2.14, 35.98], [0.01, 16.21, 35.98], [1.95, 0.75, 34.59], [1.95, 14.81, 34.61], [0.01, 16.21, 33.25], [0.01, 2.15, 33.19], [1.95, 14.82, 31.87], [1.95, 0.72, 31.77], [0.01, 2.12, 30.46], [0.01, 16.15, 30.47]], "largest_force_eV_per_A": 0.077}, "notes_on_the_results": {"warnings": ["The Fermi level has reached r²SCAN's own conduction band, whose carriers hold it back, so the barriers are less sure. The edges are read just behind the relaxed atoms.", "The joined cell has rearranged, moving an atom of Bi in Bi₂O₂Se by 2.3 Å, and another search could end elsewhere.", "The crystals have begun to react or mix, and the values include that. These atoms have lost at least half of their shortest bonds to their own crystal, and are bonded to the other: 1 Bi of Bi₂O₂Se (from O to Rh).", "The comparison with measurements had no search of the whole zone, and took every spin–orbit shift from r²SCAN, so it doesn't test how the edges of Bi₂O₂Se are found here.", "Another pair of endings ties with the first, in this ranking or in the potential's alone, so its values could have come first."], "why_null": "Values of electron_barrier_eV, hole_barrier_eV, interface_dipole_eV and other_endings that aren't known to be sound are left out."}, "run_times": ["structure search with the learned potential PET-MAD and D3 (140 atoms): 357 s on 16 vCPUs (AMD EPYC).", "r²SCAN+rVV10 potentials and edges of a bulk crystal in our DFT code (5 atoms): 5 s on 16 vCPUs (AMD EPYC).", "HSE06 band edges of a bulk crystal in our DFT code (5 atoms): 6 s on 16 vCPUs (AMD EPYC).", "r²SCAN+rVV10 relaxation of a slab in our DFT code, 5 runs (60 to 140 atoms): 90 to 2,741 s each on 16 vCPUs (Intel Xeon).", "r²SCAN+rVV10 single point of a slab in our DFT code, 5 runs (60 to 140 atoms): 63 to 804 s each on 16 vCPUs (AMD EPYC, Intel Xeon).", "HSE06 band edges of Bi₂O₂Se, at listed points and over the zone, in our DFT code (5 atoms): 14 s on 16 vCPUs (AMD EPYC).", "HSE06 band edges of Bi₂O₂Se over the zone, without and with spin–orbit coupling, each started from r²SCAN, in our DFT code (5 atoms): 34 s on 16 vCPUs (Intel Xeon)."]}